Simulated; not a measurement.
{"formula": "RaH2SiP4O14", "space_group": "P-1", "property": "effective masses", "method": {"name": "r²SCAN without spin–orbit coupling or phonons, as the bare bands' conductivity masses, averaged over each edge's carriers at 300 K", "program": "The DFT code and BoltzTraP2 26.3.1"}, "notes": ["A carrier's mass is the harmonic mean over directions.", "The distance to the next band is the least at one k-point, among the states within 0.1 eV of the edge.", "The remaining notes are on the crystal's structure and ground state.", "Nearly all the compounds of Ra from which the hull is built are copies of like elements' compounds, so a missing competing phase is likelier than usual.", "The gap in r²SCAN is typically 20 to 30% too narrow, by our tests."], "caution": "Some of these results are doubtful; see the notes after them.", "structure": {"cell": {"a": 4.637, "b": 6.625, "c": 9.122, "alpha": 76.3, "beta": 85.4, "gamma": 75.49}, "sites": [["Ra", "1a", 0, 0, 0], ["H", "2i", 0.4642, 0.4495, 0.1741], ["Si", "1b", 0, 0, 0.5], ["P", "2i", 0.0902, 0.5684, 0.7349], ["P", "2i", 0.411, 0.1734, 0.6623], ["O", "2i", 0.0736, 0.2231, 0.3654], ["O", "2i", 0.122, 0.548, 0.1705], ["O", "2i", 0.1485, 0.0794, 0.6447], ["O", "2i", 0.2841, 0.4293, 0.6257], ["O", "2i", 0.3138, 0.6177, 0.8325], ["O", "2i", 0.3545, 0.8503, 0.462], ["O", "2i", 0.4918, 0.9007, 0.1775]], "relaxed_in": "r²SCAN", "starting_structure": "a guess, made by putting other elements into another crystal's structure, with its cell estimated from like compounds, by learned potentials and a fit to DFT's volumes"}, "values": {"electron_mass_mₑ": 0.52, "electron_masses_by_direction_mₑ": {"at 24° from b": 0.46, "at 3° from a": 0.52, "at 18° from the normal to the ab plane": 0.58}, "electron_density_of_states_mass_mₑ": 0.51, "effective_density_of_conduction_states_at_300_K_per_cm3": 9.2e+18, "conduction_bottom_at": "Γ", "distance_to_the_next_conduction_band_eV": 1.74, "hole_mass_mₑ": 8.4, "hole_masses_by_direction_mₑ": {"at 15° from [110]": 4.8, "at 12° from the normal to the ab plane": 9.1, "at 11° from [1−10]": 27}, "hole_density_of_states_mass_mₑ": 12, "effective_density_of_valence_states_at_300_K_per_cm3": 1e+21, "valence_top_at": "Γ", "distance_to_the_next_valence_band_eV": 0.05}, "ground_state": {"method": "r²SCAN", "program": "dft", "energy_above_hull_meV_per_atom": 0, "magnetic_order": "none"}, "notes_on_the_results": {"on_the_method": {"known_error": "We have no test on bands as narrow as its holes', whose masses depend strongly on the functional, and whose real carriers often hop as small polarons, while in our tests the electrons' masses of 12 semiconductors were 8% off HSE06's."}}, "run_times": {"this_property": ["r²SCAN single point with band energies, 5 runs (22 atoms, 40 k-points): from 18 s (bands at 122 k-points) to 66 s (bands at 320 k-points) on 16 vCPUs (Intel Xeon), summing to 3.3 min.", "BoltzTraP2, band interpolation and Boltzmann transport (22 atoms, 6 bands, 641 irreducible k-points): 10 s on 4 vCPUs (Intel Xeon).", "Together these used 54 vCPU-minutes."]}}